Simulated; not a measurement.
{"property": "how strain changes a point defect's energies", "host": "hexagonal La2O3", "formula": "La2O3", "defect": "Ge on a site of La paired with Y on a site of La", "symbol": "Ge_La–Y_La", "method": "Plane-wave PAW DFT, in a supercell of 120 sites with one k-point away from Γ, Gaussian smearing of 0.01 eV and no symmetry, at 0 K and without vibrations, dispersion or spin–orbit coupling. Each charge starts from its own lowest site, structure and spin, which a search of many sites, rebonded shapes and random moves had found in r²SCAN and HSE06, without strain and with an older build. HSE06 relaxed the atoms to 0.005 eV/Å without strain, and to 0.01 at each strain of the series. DD-r²SCAN and r²SCAN each moved the atoms again, without strain. Each method has its own lattice and elastic constants, and its cutoff's middle is 510 eV in HSE06, 570 eV in DD-r²SCAN and 570 eV in r²SCAN. DD-r²SCAN is a dielectric-dependent global hybrid on r²SCAN, whose 22.5% of exact exchange is the inverse of r²SCAN's optical permittivity. Each relaxed cell was searched for lower electronic states. A strained one starts from the unstrained structure and magnetic order, so another form may come lower under strain. Dipoles come from the stress less the perfect supercell's, averaged over the defect's own symmetry. Charged formation energies have Kumagai and Oba's correction, with r²SCAN's static permittivity and its slope in the strain. Their dipoles take the band edge's own slope, in place of the program's estimated offset.", "known_error": "Against measurements, and as a share of their mean size, HSE06 missed the volumes of 12 dopants in Si, Ge, GaAs and diamond by 20% on average, the pressure shifts of 16 levels in Si, Ge, GaAs and InP by 19%, and the traceless dipoles of 6 defects in Si and diamond by 26%, with every clear sign right. Most of those levels' shifts are largely the band's own. No other host was checked, and so no oxide or nitride.", "definitions": "Strain and stress are positive in tension. The conventional cell's a lies along x and its b in the plane of x and y, and tensors are listed as xx, yy, zz, yz, xz and xy. The elastic dipole is minus the formation energy's slope in the strain, with the atoms' chemical potentials fixed. The relaxation volume is that energy's slope in the pressure, where 1 Å³ is 6.24 meV/GPa. It's the crystal's change of volume at a fixed number of sites. An atom's listed neighbours are only its nearest, and may leave out bonds that are over about a tenth longer. A charged defect's values depend on where its electrons go, and have the Fermi level tied to the valence band's top unless they name the conduction band. Where a strain splits either edge, dipoles and slopes take its mean, while the series takes the highest valence state and the lowest conduction one. In this host two valleys of the valence band's top are nearly level, so its slope is a blend of theirs. Under biaxial strain the crystal is a film on the named plane with a free face, and under uniaxial stress a bar along the named direction with free sides, both by linear elasticity. The values hold only for the printed form and its copies under the host's symmetry. Any form on an unlike site or along an unlike bond wasn't strained, though it can lie close in energy and have slopes of the other sign.", "notes": ["By the search it can also take the charge -3 and -1, at which it wasn't strained."], "host_crystal": {"space_group": "P-3m1", "a_b_c_Å": {"HSE06": [3.919, 3.919, 6.139], "DD-r²SCAN": [3.923, 3.923, 6.111], "r²SCAN": [3.935, 3.935, 6.127]}, "volume_per_atom_Å3": {"HSE06": 16.33, "DD-r²SCAN": 16.29, "r²SCAN": 16.43}, "bulk_modulus_GPa": {"HSE06": 117, "DD-r²SCAN": 121, "r²SCAN": 116}, "elastic_constants_in_HSE06_GPa": {"C11": 215, "C12": 127, "C13": 83, "C14": 35, "C24": -35, "C33": 138, "C44": 63, "C56": 35, "C66": 44}, "band_gap_eV": {"HSE06": 5.28, "DD-r²SCAN": 6.05, "r²SCAN": 4.23}, "gap_under_pressure_meV_per_GPa": {"HSE06": 5.2, "DD-r²SCAN": 3.0, "r²SCAN": 1.8}, "dipole_to_add_per_unit_charge_for_the_conduction_band_in_HSE06_eV": [3.6, 3.6, -1.3, 0.0, 0.0, 0.0]}, "states": [{"charge": 1, "net_spin_μB": 0, "structure_in_HSE06": {"point_group_within_0.1_Å": "m", "in_words": "One Ge has 4 O at 1.75 to 1.79 Å, and lies 0.71 Å from a site of La, which in the perfect crystal has 7 neighbours at a mean 2.53 Å. One Y has 4 O at 2.23 to 2.32 Å and 2 O at 2.47 Å, and lies 0.29 Å from a site of La, which in the perfect crystal has 7 neighbours at a mean 2.53 Å. The host's other largest moves are O by 0.80 Å, O by 0.53 Å, O by 0.53 Å and O by 0.45 Å.", "nearest_atoms_Å": ["Ge 0.00 -1.14 -1.35", "Y 0.00 1.14 1.33", "O 0.00 0.50 -1.94", "O -1.50 -2.06 -1.51", "O 1.50 -2.06 -1.51", "O 0.00 -0.95 0.44", "O 1.75 2.07 0.31", "O -1.75 2.07 0.31", "O 0.00 3.12 2.54", "O 1.81 0.01 2.58", "O -1.81 0.01 2.58", "O -2.38 0.06 -3.68"]}, "Bader_charges_and_volumes_in_HSE06": "Ge +2.45 e and 8.4 Å³; Y +2.24 e and 12.8 Å³; the perfect host's La +2.13 e and 18.6 Å³; the perfect host's O -1.42 e and 14.8 Å³", "elastic_dipole_eV": {"HSE06": [-12.7, -15.0, 3.2, 2.0, 0.0, 0.0], "DD-r²SCAN": [-15.2, -17.5, 2.1, 2.1, 0.0, 0.0], "r²SCAN": [-14.6, -16.8, 2.6, 2.0, 0.0, 0.0]}, "relaxation_volume_Å3": {"HSE06": -4.6, "DD-r²SCAN": -6.2, "r²SCAN": -5.7}, "relaxation_volume_with_the_Fermi_level_at_the_conduction_band_Å3": {"HSE06": -3.8, "DD-r²SCAN": -5.7, "r²SCAN": -5.4}, "slopes_of_the_formation_energy": {"meV_per_%_of_biaxial_strain": {"(0 0 1)": {"HSE06": 316, "DD-r²SCAN": 353, "r²SCAN": 347}}, "meV_per_%_of_strain_under_uniaxial_stress": {"[1 0 0]": {"HSE06": 54, "DD-r²SCAN": 68, "r²SCAN": 66}}}}], "agreement_of_the_methods": "Each of the defect's volumes and slopes has 3 methods. Of the 4 that aren't close to zero, they agree on every sign, and their range is a median 23% of the largest size.", "series_in_HSE06": {"hydrostatic_pressure": {"volume_change_%": [-1.5, 0.0, 1.5], "pressure_GPa": [1.81, 0.0, -1.7], "band_gap_eV": [5.284, 5.28, 5.272], "charge_+1": {"change_in_formation_energy_meV": [-55, 0, 32], "the_same_at_the_conduction_band_meV": [-51, 0, 25], "mean_distance_from_Ge_to_its_4_nearest_O_Å": [1.769, 1.771, 1.772], "mean_distance_from_Y_to_its_6_nearest_O_Å": [2.327, 2.332, 2.337]}}, "biaxial_strain_on_(0 0 1)": {"strain_%": [-2.0, -1.0, 0.0, 1.0, 2.0], "stress_GPa": [-5.24, -2.52, 0.0, 2.3, 4.39], "volume_change_per_unit_strain": 0.79, "band_gap_eV": [5.377, 5.353, 5.28, 5.163, 5.05], "rise_of_the_valence_top_beyond_its_mean_slope_meV": [62, 15, 0, 29, 56], "charge_+1": {"change_in_formation_energy_meV": [-663, -323, 0, 313, 564], "the_same_at_the_conduction_band_meV": [-566, -249, 0, 196, 334], "mean_distance_from_Ge_to_its_4_nearest_O_Å": [1.762, 1.766, 1.771, 1.775, 1.778], "mean_distance_from_Y_to_its_6_nearest_O_Å": [2.314, 2.323, 2.332, 2.34, 2.346]}}, "uniaxial_stress_along_[1 0 0]": {"strain_%": [-1.0, 0.0, 1.0], "stress_GPa": [-0.83, 0.0, 0.81], "volume_change_per_unit_strain": 0.13, "band_gap_eV": [5.257, 5.28, 5.249], "rise_of_the_valence_top_beyond_its_mean_slope_meV": [35, 0, 14], "charge_+1": {"change_in_formation_energy_meV": [-23, 0, 57], "the_same_at_the_conduction_band_meV": [-46, 0, 27], "mean_distance_from_Ge_to_its_4_nearest_O_Å": [1.77, 1.771, 1.771], "mean_distance_from_Y_to_its_6_nearest_O_Å": [2.328, 2.332, 2.335]}}}, "run_times": ["HSE06 relaxation and search for lower states of the perfect supercell, in the DFT code (120 atoms): 48 s on one H200.", "HSE06 relaxation and search for lower states, in the DFT code (120 atoms): 36 s on one H100.", "HSE06 relaxations and searches for lower states under strain of the perfect supercell, in the DFT code, 3 runs (120 atoms): 49 to 87 s each on one H200.", "HSE06 relaxations and searches for lower states under strain, in the DFT code (120 atoms): 220 s on one H100.", "DD-r²SCAN relaxation and search for lower states of the perfect supercell, in the DFT code (120 atoms): 39 s on one H200.", "DD-r²SCAN relaxation and search for lower states, in the DFT code (120 atoms): 58 s on one H100.", "r²SCAN relaxation and search for lower states of the perfect supercell, in the DFT code (120 atoms): 177 s on 8 vCPUs (AMD EPYC).", "r²SCAN relaxation and search for lower states, in the DFT code (120 atoms): 384 s on 8 vCPUs (AMD EPYC 9755)."]}